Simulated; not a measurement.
{"material": "P4/nmm ZrS(001) on F-43m InSb(110)", "family": "metals on semiconductors and insulators", "design": {"substrate": "InSb", "film": "ZrS", "fit": 1}, "method": "One abrupt interface between two stoichiometric slabs in vacuum, at 0 K, with the film strained to the substrate. Indices are on the axes of each space group's standard setting. Each crystal was relaxed beforehand in r²SCAN+rVV10 in VASP. The learned potential PET-MAD ranked its faces and endings, and with D3 chose the arrangement, and but for magnetic metals and some other magnets set the film's thinning and inner displacements and each slab's far face, which DFT holds as they are. r²SCAN+rVV10 in our DFT code (PAW, 480 eV, dipole correction) relaxed up to 6 Å on each side of the interface, and the same atoms of each slab alone, for up to three pairs of endings. The values are those of the pair with the highest work of separation less the cost of its two cuts, which is the potential's less what the bare slabs gain in DFT. Band edges are those of the unstrained bulk crystals in HSE06, plus any spin–orbit shift from r²SCAN in VASP, lined up by the atoms' potentials in each slab's middle, and followed to the interface along any field there.", "check_against_measurements": {"summary": "The barriers were compared with published measurements on 249 pairs, whatever face was measured and with a pair's two barriers related by its measured gap, and were 0.45 eV off for electrons and 0.53 for holes (root mean square), with the largest misses on wide gaps. Their differences between two substrates under one metal beat predicting none, though for electrons only narrowly without the gaps of over 5 eV, but those between two metals on one substrate didn't: they were 0.44 eV off against 0.38, though 70% of those measured at 0.2 eV or more had the right sign. The works were compared with those of 62 pairs, mostly from liquid drops on ceramics or glass and then raised by 28% (the median by which the solid metals' calculated surface energies exceed their liquids' measured surface tensions), and were 0.76 J/m² too high on average, most of all on nitrides, SiC and diamond, and their differences were worse than predicting none (1.04 against 0.54 J/m²). The dipole is unchecked. Where two metals' barriers were calculated to differ by 0.65 eV or more, the measured difference was typically a third of that, so a ranking of metals is the calculation's, and may not hold in real contacts. The 25 electron barriers that were calculated at 0.6 eV or less, with 1.5 eV or more for holes, were 0.5 eV too low on average. About a fifth of the library was added after this comparison: most of its magnets, ordered alloys and semimetals, every crystal of over 24 atoms, and those with Pr, Nd or a noble gas. Eleven electron barriers with those metals, seven of them Cr's, were then 0.77 eV off, or 0.43 without Cr on BN, which was 2.2 eV too low. Three more were stopped unfinished.", "properties": {"electron barrier": {"bar": "missed, with an error in a change of substrate of 0.63 eV, against a bar of 0.40 and 1.31 for predicting no change", "least_change_taken_as_resolved": "0.65 eV"}, "hole barrier": {"bar": "missed, with an error in a change of substrate of 0.80 eV, against a bar of 0.40 and 1.71 for predicting no change", "least_change_taken_as_resolved": "0.8 eV"}}, "failed": {"a barrier's change between two metals on one substrate": "an error of 0.44 eV, against a bar of 0.40 and 0.38 for predicting no change", "work of separation": "an error in a change of 1.04 J/m², against a bar of 0.45 and 0.54 for predicting no change"}}, "known_limit": "Against measurements of liquid metals on crystals with a gap, this method's works of separation did worse than predicting no change. They are those of ideal, clean faces, and can be many times the measured ones, above all on diamond, SiC and nitrides. Our DFT code often warns that a k-mesh, which is shifted off Γ, lacks the crystal's symmetry. For 107 bulk crystals with that warning, the HSE06 gaps were within 0.1 eV of VASP's. Its effect on the slabs is untested.", "warnings": ["Nothing tests how far the two crystals would react in time, or whether this interface could be grown. Other faces, endings or oxygen contents can give very different values."], "caution": "Some of these results are doubtful; see the notes after them.", "substrate": {"formula": "InSb", "space_group": "F-43m", "lattice_lengths_A": [6.528, 6.528, 6.528], "face": "(110)", "cells_in_the_ending": 1, "outer_planes_before_relaxing": "InSb, InSb at 2.3 Å", "on_the_relaxed_bare_face": "each element's outermost atom lies at a depth of 0.0 Å for Sb and 0.8 Å for In", "hse06_gap_eV": 0.09, "r2scan_rvv10_gap_without_spin_orbit_coupling_eV": 0.09, "spin_orbit_coupling_included": true, "bare_ionisation_energy_eV": 4.59, "bare_electron_affinity_eV": 4.5}, "film": {"formula": "ZrS", "space_group": "P4/nmm", "lattice_lengths_A": [3.592, 3.592, 5.526], "face": "(001)", "cells_in_the_ending": 1, "outer_planes_before_relaxing": "S, Zr at 0.6 Å, Zr at 2.7 Å", "on_the_relaxed_bare_face": "each element's outermost atom lies at a depth of 0.0 Å for S and 0.7 Å for Zr", "note": "The lattice lengths are the unstrained crystal's, and the bare levels the strained film's.", "bare_work_function_eV": 3.37}, "fit": "9 cells of ZrS(001) on 4 of InSb(110), with [130] along [1-1-1], in 120.5 Å² and 188 atoms; the film is strained by +4.9% and −1.1% in the plane and −2.9% along its normal", "values": {"electron_barrier_eV": 0.08, "hole_barrier_eV": 0.01, "work_of_separation_J_per_m2": 0.63, "shortest_distance_across_A": 2.99, "interface_dipole_eV": -1.21}, "standard_errors": {"electron_barrier_eV": 0.2, "hole_barrier_eV": 0.2, "interface_dipole_eV": 0.2}, "definitions": {"electron_barrier_eV": "The substrate's conduction edge less the Fermi level.", "hole_barrier_eV": "The Fermi level less the substrate's valence edge.", "work_of_separation_J_per_m2": "The energy to part the interface into two relaxed slabs, with the film still strained.", "shortest_distance_across_A": "The shortest distance between an atom of the substrate and one of the film.", "interface_dipole_eV": "How far joining raises the film's levels against the substrate's, from where a common vacuum level puts them.", "standard_errors": "Rough allowances for tied endings, a field in a slab, charge in r²SCAN's bands or a semimetal's gap on the k-mesh. They aren't statistical, and leave out the method's own error."}, "search": ["the learned potential PET-MAD, with D3's dispersion, relaxed 32 placings, and has a work of separation of 0.52 J/m² for this one", "InSb ends, before relaxing and in one cell of its face, in InSb, InSb at 2.3 Å", "ZrS ends, before relaxing and in one cell of its face, in S, Zr at 0.6 Å, Zr at 2.7 Å"], "other_endings": [], "bonding": "shortest distance across 2.99 Å (Zr–Sb, the film's atom first); contacts within 1.17 times their covalent radii and 0.7 Å of both atoms' shortest: Zr–Sb 4.1 per nm² at 2.99–3.29 Å, Zr–In 3.3 per nm² at 3.06–3.69 Å", "structure": {"cell_A": [[9.231, 6.528, 0.0], [-9.231, 6.528, 0.0], [0.0, 0.0, 51.2]], "symbols": "In Sb In Sb In Sb In Sb In Sb In Sb In Sb In Sb In Sb In Sb In Sb In Sb In Sb In Sb In Sb In Sb In Sb In Sb In Sb In Sb In Sb In Sb In Sb In Sb In Sb In Sb In Sb In Sb In Sb In Sb In Sb In Sb In Sb In Sb In Sb In Sb In Sb In Sb In Sb In Sb S Zr Zr S S Zr Zr S S Zr Zr S S Zr Zr S S Zr Zr S S Zr Zr S S Zr Zr S S Zr Zr S S Zr Zr S S Zr Zr S S Zr Zr S S Zr Zr S S Zr Zr S S Zr Zr S S Zr Zr S S Zr Zr S S Zr Zr S S Zr Zr S S Zr Zr S S Zr Zr S S Zr Zr S S Zr Zr S S Zr Zr S S Zr Zr S S Zr Zr S S Zr Zr S S Zr Zr S", "substrate_atoms": 80, "positions_from_the_learned_potential_A": [[-2.31, 10.26, 7.56], [4.62, 5.1, 6.75], [-4.61, 6.47, 9.25], [-2.3, 8.11, 9.34], [-2.31, 9.79, 11.61], [4.62, 4.9, 11.61], [-4.62, 6.53, 13.92], [-2.31, 8.16, 13.92], [-2.31, 9.79, 16.23], [4.62, 4.9, 16.23], [-4.62, 6.53, 18.54], [-2.31, 8.16, 18.54], [-2.31, 9.79, 20.85], [4.62, 4.9, 20.85], [-4.62, 6.53, 23.15], [-2.31, 8.16, 23.15], [-2.3, 9.82, 25.45], [4.63, 4.89, 25.42], [-4.54, 7.04, 27.33], [-2.0, 8.21, 27.81], [2.3, 3.73, 7.56], [0.0, 5.1, 6.75], [0.01, 13.0, 9.25], [-6.92, 8.11, 9.34], [2.31, 3.26, 11.61], [0.0, 4.9, 11.61], [0.0, 0.0, 13.92], [2.31, 1.63, 13.92], [2.31, 3.26, 16.23], [0.0, 4.9, 16.23], [0.0, 0.0, 18.54], [-6.92, 8.16, 18.54], [2.31, 3.26, 20.85], [0.0, 4.9, 20.85], [0.0, 0.0, 23.15], [2.31, 1.63, 23.15], [2.28, 3.39, 25.32], [-0.09, 4.84, 25.35], [0.11, 0.22, 27.66], [2.37, 2.02, 27.76], [2.3, 10.26, 7.56], [0.0, 11.63, 6.75], [0.01, 6.47, 9.25], [2.31, 8.11, 9.34], [2.31, 9.79, 11.61], [0.0, 11.42, 11.61], [0.0, 6.53, 13.92], [2.31, 8.16, 13.92], [2.31, 9.79, 16.23], [0.0, 11.42, 16.23], [0.0, 6.53, 18.54], [2.31, 8.16, 18.54], [2.31, 9.79, 20.85], [0.0, 11.42, 20.85], [0.0, 6.53, 23.15], [2.31, 8.16, 23.15], [2.23, 9.68, 25.58], [0.03, 11.44, 25.5], [-0.08, 6.0, 27.9], [2.17, 7.83, 27.72], [-2.31, 3.73, 7.56], [-4.62, 5.1, 6.75], [4.62, 6.47, 9.25], [6.93, 8.11, 9.34], [-2.31, 3.26, 11.61], [-4.62, 4.9, 11.61], [4.62, 6.53, 13.92], [-2.31, 1.63, 13.92], [-2.31, 3.26, 16.23], [-4.62, 4.9, 16.23], [4.62, 6.53, 18.54], [6.92, 8.16, 18.54], [-2.31, 3.26, 20.85], [-4.62, 4.9, 20.85], [4.62, 6.53, 23.15], [-2.31, 1.63, 23.15], [-2.38, 3.25, 25.46], [-4.68, 4.88, 25.5], [4.64, 6.39, 27.79], [6.89, 8.17, 27.74], [2.8, 2.8, 44.45], [-5.92, 6.79, 43.78], [2.82, 2.8, 41.8], [-5.9, 6.79, 41.18], [2.81, 2.81, 38.88], [-5.91, 6.81, 38.4], [2.81, 2.82, 36.24], [-5.91, 6.81, 35.76], [2.86, 2.78, 33.41], [-5.9, 6.76, 32.96], [2.74, 2.75, 30.72], [-5.86, 6.74, 30.38], [-8.48, 6.42, 44.45], [1.26, 10.41, 43.78], [-8.47, 6.43, 41.8], [1.28, 10.41, 41.18], [-8.47, 6.44, 38.88], [1.27, 10.43, 38.4], [-8.47, 6.45, 36.24], [1.27, 10.43, 35.76], [-8.44, 6.39, 33.43], [1.37, 10.42, 32.87], [-8.46, 6.47, 30.8], [1.19, 10.5, 30.26], [-1.3, 10.05, 44.45], [-0.79, 7.51, 43.78], [-1.29, 10.05, 41.8], [-0.77, 7.51, 41.18], [-1.29, 10.07, 38.88], [-0.78, 7.53, 38.4], [-1.29, 10.07, 36.24], [-0.78, 7.53, 35.76], [-1.23, 10.03, 33.37], [-0.77, 7.43, 33.11], [-1.42, 9.96, 30.71], [-0.7, 7.51, 30.63], [-0.27, 4.97, 44.45], [0.24, 2.44, 43.78], [-0.26, 4.97, 41.8], [0.25, 2.44, 41.18], [-0.27, 4.99, 38.88], [0.24, 2.45, 38.4], [-0.27, 5.0, 36.24], [0.25, 2.46, 35.76], [-0.2, 4.92, 33.45], [0.3, 2.4, 32.98], [-0.29, 5.0, 30.81], [0.19, 2.48, 30.41], [-2.32, 2.07, 44.45], [7.42, 6.06, 43.78], [-2.31, 2.07, 41.8], [7.43, 6.06, 41.18], [-2.32, 2.09, 38.88], [7.42, 6.08, 38.4], [-2.32, 2.09, 36.24], [7.43, 6.08, 35.76], [-2.27, 2.07, 33.42], [7.46, 6.05, 32.98], [-2.34, 2.15, 30.72], [7.43, 6.04, 30.43], [4.86, 5.7, 44.45], [-3.86, 9.69, 43.78], [4.87, 5.7, 41.8], [-3.85, 9.69, 41.18], [4.86, 5.72, 38.88], [-3.86, 9.71, 38.4], [4.86, 5.72, 36.24], [-3.86, 9.71, 35.76], [4.91, 5.67, 33.45], [-3.81, 9.69, 32.88], [4.86, 5.76, 30.83], [-3.98, 9.79, 30.29], [-3.35, 7.15, 44.45], [-2.84, 4.61, 43.78], [-3.34, 7.15, 41.8], [-2.82, 4.61, 41.18], [-3.35, 7.17, 38.88], [-2.83, 4.63, 38.4], [-3.34, 7.17, 36.24], [-2.83, 4.63, 35.76], [-3.34, 7.14, 33.38], [-2.74, 4.61, 32.9], [-3.29, 7.32, 30.72], [-2.89, 4.7, 30.29], [-5.4, 4.25, 44.45], [4.34, 8.24, 43.78], [-5.39, 4.25, 41.8], [4.36, 8.24, 41.18], [-5.4, 4.26, 38.88], [4.35, 8.26, 38.4], [-5.4, 4.27, 36.24], [4.35, 8.26, 35.76], [-5.32, 4.24, 33.46], [4.4, 8.22, 33.02], [-5.47, 4.24, 30.88], [4.37, 8.3, 30.47], [1.78, 7.87, 44.45], [2.29, 5.34, 43.78], [1.79, 7.88, 41.8], [2.3, 5.34, 41.18], [1.78, 7.89, 38.88], [2.29, 5.36, 38.4], [1.78, 7.9, 36.24], [2.3, 5.36, 35.76], [1.82, 7.87, 33.41], [2.36, 5.3, 32.99], [1.84, 8.02, 30.71], [2.3, 5.35, 30.44]], "relaxed_positions_A": [[-2.31, 10.26, 7.56], [4.62, 5.1, 6.75], [-4.61, 6.47, 9.25], [-2.3, 8.11, 9.34], [-2.31, 9.79, 11.61], [4.62, 4.9, 11.61], [-4.62, 6.53, 13.92], [-2.31, 8.16, 13.92], [-2.31, 9.79, 16.23], [4.62, 4.9, 16.23], [-4.62, 6.53, 18.54], [-2.31, 8.16, 18.54], [-2.31, 9.79, 20.85], [4.62, 4.9, 20.85], [-4.62, 6.53, 23.15], [-2.31, 8.16, 23.15], [-2.34, 9.8, 25.46], [4.61, 4.9, 25.44], [-4.43, 7.05, 27.37], [-1.95, 8.32, 27.89], [2.3, 3.73, 7.56], [0.0, 5.1, 6.75], [0.01, 13.0, 9.25], [-6.92, 8.11, 9.34], [2.31, 3.26, 11.61], [0.0, 4.9, 11.61], [0.0, 0.0, 13.92], [2.31, 1.63, 13.92], [2.31, 3.26, 16.23], [0.0, 4.9, 16.23], [0.0, 0.0, 18.54], [-6.92, 8.16, 18.54], [2.31, 3.26, 20.85], [0.0, 4.9, 20.85], [0.0, 0.0, 23.15], [2.31, 1.63, 23.15], [2.27, 3.35, 25.36], [-0.05, 4.88, 25.38], [0.01, 0.4, 27.36], [2.4, 1.92, 27.83], [2.3, 10.26, 7.56], [0.0, 11.63, 6.75], [0.01, 6.47, 9.25], [2.31, 8.11, 9.34], [2.31, 9.79, 11.61], [0.0, 11.42, 11.61], [0.0, 6.53, 13.92], [2.31, 8.16, 13.92], [2.31, 9.79, 16.23], [0.0, 11.42, 16.23], [0.0, 6.53, 18.54], [2.31, 8.16, 18.54], [2.31, 9.79, 20.85], [0.0, 11.42, 20.85], [0.0, 6.53, 23.15], [2.31, 8.16, 23.15], [2.3, 9.66, 25.6], [0.03, 11.38, 25.47], [-0.05, 6.06, 27.94], [2.22, 7.87, 27.76], [-2.31, 3.73, 7.56], [-4.62, 5.1, 6.75], [4.62, 6.47, 9.25], [6.93, 8.11, 9.34], [-2.31, 3.26, 11.61], [-4.62, 4.9, 11.61], [4.62, 6.53, 13.92], [-2.31, 1.63, 13.92], [-2.31, 3.26, 16.23], [-4.62, 4.9, 16.23], [4.62, 6.53, 18.54], [6.92, 8.16, 18.54], [-2.31, 3.26, 20.85], [-4.62, 4.9, 20.85], [4.62, 6.53, 23.15], [-2.31, 1.63, 23.15], [-2.33, 3.28, 25.43], [-4.65, 4.91, 25.53], [4.66, 6.31, 27.88], [6.82, 8.24, 27.76], [2.82, 2.84, 44.53], [-5.89, 6.83, 43.85], [2.84, 2.85, 41.87], [-5.88, 6.83, 41.25], [2.83, 2.86, 38.95], [-5.89, 6.85, 38.47], [2.83, 2.87, 36.31], [-5.89, 6.85, 35.83], [2.9, 2.8, 33.46], [-6.04, 6.67, 33.07], [2.67, 2.79, 30.78], [-5.76, 6.77, 30.54], [-8.46, 6.47, 44.53], [1.29, 10.46, 43.85], [-8.45, 6.47, 41.87], [1.3, 10.46, 41.25], [-8.45, 6.49, 38.95], [1.29, 10.48, 38.47], [-8.45, 6.49, 36.31], [1.29, 10.48, 35.83], [-8.59, 6.51, 33.47], [1.45, 10.6, 33.03], [-8.36, 6.66, 30.87], [1.16, 10.6, 30.42], [-1.28, 10.1, 44.53], [-0.77, 7.56, 43.85], [-1.27, 10.1, 41.87], [-0.75, 7.56, 41.25], [-1.27, 10.11, 38.95], [-0.76, 7.58, 38.47], [-1.27, 10.12, 36.31], [-0.76, 7.58, 35.83], [-1.15, 10.06, 33.4], [-0.95, 7.41, 33.17], [-1.48, 9.91, 30.72], [-0.55, 7.53, 30.71], [-0.25, 5.02, 44.53], [0.26, 2.48, 43.85], [-0.24, 5.02, 41.87], [0.27, 2.48, 41.25], [-0.25, 5.04, 38.95], [0.26, 2.5, 38.47], [-0.25, 5.04, 36.31], [0.27, 2.5, 35.83], [-0.14, 4.99, 33.48], [0.31, 2.5, 32.98], [-0.3, 4.96, 30.84], [0.2, 2.53, 30.37], [-2.3, 2.12, 44.53], [7.44, 6.11, 43.85], [-2.29, 2.12, 41.87], [7.45, 6.11, 41.25], [-2.3, 2.14, 38.95], [7.44, 6.13, 38.47], [-2.3, 2.14, 36.31], [7.45, 6.13, 35.83], [-2.28, 2.15, 33.44], [7.33, 6.02, 33.04], [-2.28, 2.22, 30.76], [7.5, 6.08, 30.47], [4.88, 5.74, 44.53], [-3.84, 9.73, 43.85], [4.89, 5.75, 41.87], [-3.83, 9.74, 41.25], [4.88, 5.76, 38.95], [-3.84, 9.75, 38.47], [4.88, 5.77, 36.31], [-3.84, 9.75, 35.83], [4.86, 5.78, 33.53], [-3.74, 9.88, 33.0], [4.89, 5.76, 30.89], [-4.02, 9.79, 30.43], [-3.33, 7.19, 44.53], [-2.82, 4.66, 43.85], [-3.32, 7.2, 41.87], [-2.8, 4.66, 41.25], [-3.33, 7.21, 38.95], [-2.81, 4.68, 38.47], [-3.32, 7.22, 36.31], [-2.81, 4.68, 35.83], [-3.5, 7.28, 33.46], [-2.68, 4.81, 33.04], [-3.15, 7.38, 30.82], [-2.9, 4.76, 30.42], [-5.38, 4.29, 44.53], [4.36, 8.28, 43.85], [-5.37, 4.3, 41.87], [4.38, 8.28, 41.25], [-5.38, 4.31, 38.95], [4.37, 8.3, 38.47], [-5.38, 4.32, 36.31], [4.37, 8.3, 35.83], [-5.23, 4.25, 33.51], [4.35, 8.25, 33.04], [-5.46, 4.18, 30.94], [4.49, 8.29, 30.48], [1.8, 7.92, 44.53], [2.31, 5.38, 43.85], [1.81, 7.92, 41.87], [2.32, 5.38, 41.25], [1.8, 7.94, 38.95], [2.31, 5.4, 38.47], [1.8, 7.94, 36.31], [2.32, 5.4, 35.83], [1.75, 7.95, 33.45], [2.4, 5.36, 33.04], [1.99, 8.17, 30.73], [2.29, 5.44, 30.5]], "largest_force_eV_per_A": 0.047}, "notes_on_the_results": {"warnings": ["r²SCAN inverts InSb's bands, at least with spin–orbit coupling, so its shifts are those of its p and s levels at Γ, which were told apart once beforehand. Its edges are less sure for that.", "The Fermi level has reached r²SCAN's own conduction band, whose carriers hold it back, so the barriers are less sure. The edges are read just behind the relaxed atoms."]}, "run_times": ["structure search with the learned potential PET-MAD and D3 (188 atoms): 243 s on 16 vCPUs (AMD EPYC).", "r²SCAN+rVV10 potentials and edges of a bulk crystal in our DFT code (2 atoms): 5 s on 16 vCPUs (AMD EPYC).", "HSE06 band edges of a bulk crystal in our DFT code (2 atoms): 6 s on 16 vCPUs (AMD EPYC).", "r²SCAN+rVV10 relaxation of a slab in our DFT code, 3 runs (80 to 188 atoms): 128 to 1,786 s each on 16 vCPUs (AMD EPYC, Intel Xeon).", "r²SCAN+rVV10 single point of a slab in our DFT code (188 atoms): 396 s on 60 vCPUs (Intel Xeon).", "r²SCAN+rVV10 single point of a slab in our DFT code, 2 runs (80 to 108 atoms): 244 to 249 s each on 16 vCPUs (Intel Xeon)."]}